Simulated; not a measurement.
{"material": "I4/mmm Ca₂ZnN₂(001) on R-3m Cs₂O(0001)", "family": "junctions of semiconductors and insulators", "design": {"substrate": "Cs2O", "film": "Ca2ZnN2", "fit": 1}, "method": "One abrupt interface between two stoichiometric slabs in vacuum, at 0 K, with the film strained to the substrate. Indices are on the axes of each space group's standard setting. Each crystal was relaxed beforehand in r²SCAN+rVV10 in VASP. The learned potential PET-MAD ranked its faces and endings, and with D3 chose the arrangement, and but for magnetic metals and some other magnets set the film's thinning and inner displacements and each slab's far face, which DFT holds as they are. r²SCAN+rVV10 in our DFT code (PAW, 480 eV, dipole correction) relaxed up to 6 Å on each side of the interface, and the same atoms of each slab alone, for up to three pairs of endings. The values are those of the pair with the highest work of separation less the cost of its two cuts, which is the potential's less what the bare slabs gain in DFT. Band edges are those of the unstrained bulk crystals in HSE06, plus any spin–orbit shift from r²SCAN in VASP, lined up by the atoms' potentials in each slab's middle, and followed to the interface along any field there.", "check_against_measurements": {"summary": "The valence offsets were compared with published measurements on 103 pairs, whatever face was measured, and the conduction offsets on 40, many of them derived from measured gaps. They were 0.91 and 0.93 eV off (root mean square). Half of the valence offsets were within 0.38 eV, but 19 missed by over 1 eV, and the worst by 3.9 eV. Sorted afterwards, those with a face that is said to be made neutral by a partly filled plane, or with a warning of a field, did no better than predicting no change, and those with a gap of over 6 eV were about 1.2 eV off. The work and the dipole are unchecked. About a fifth of the library was added after this comparison: most of its magnets, ordered alloys and semimetals, every crystal of over 24 atoms, and those with Pr, Nd or a noble gas.", "properties": {"valence offset": {"bar": "missed, with a mean error in a change of 0.92 eV, against a bar of 0.35 and 1.76 for predicting no change", "least_change_taken_as_resolved": "0.95 eV"}, "conduction offset": {"bar": "missed, with a mean error in a change of 0.70 eV, against a bar of 0.35 and 1.42 for predicting no change", "least_change_taken_as_resolved": "0.95 eV"}}}, "known_limit": "Our DFT code often warns that a k-mesh, which is shifted off Γ, lacks the crystal's symmetry. For 107 bulk crystals with that warning, the HSE06 gaps were within 0.1 eV of VASP's. Its effect on the slabs is untested.", "warnings": ["Nothing tests how far the two crystals would react in time, or whether this interface could be grown. Other faces, endings or oxygen contents can give very different values."], "substrate": {"formula": "Cs2O", "space_group": "R-3m", "lattice_lengths_A": [4.155, 4.155, 19.272], "face": "(0001)", "cells_in_the_ending": 1, "outer_planes_before_relaxing": "Cs, O at 1.5 Å", "on_the_relaxed_bare_face": "each element's outermost atom lies at a depth of 0.0 Å for Cs and 1.5 Å for O", "hse06_gap_eV": 2.27, "r2scan_rvv10_gap_without_spin_orbit_coupling_eV": 1.58, "spin_orbit_coupling_included": true, "bare_ionisation_energy_eV": 2.24, "bare_electron_affinity_eV": -0.03}, "film": {"formula": "Ca2ZnN2", "space_group": "I4/mmm", "lattice_lengths_A": [3.563, 3.563, 12.53], "face": "(001)", "cells_in_the_ending": 1, "outer_planes_before_relaxing": "CaN, Zn at 2.0 Å", "on_the_relaxed_bare_face": "each element's outermost atom lies at a depth of 0.0 Å for Ca, 0.2 Å for N and 2.0 Å for Zn", "note": "The lattice lengths are the unstrained crystal's, and the bare levels the strained film's.", "hse06_gap_eV": 1.6, "r2scan_rvv10_gap_without_spin_orbit_coupling_eV": 0.94, "spin_orbit_coupling_included": true, "bare_ionisation_energy_eV": 2.42, "bare_electron_affinity_eV": 0.82}, "fit": "6 cells of Ca₂ZnN₂(001) on 5 of Cs₂O(0001), with [100] along [10-10], in 74.7 Å² and 165 atoms; the film is strained by +1.0% and −2.8% in the plane and +0.4% along its normal", "values": {"valence_offset_eV": 0.02, "conduction_offset_eV": -0.65, "work_of_separation_J_per_m2": 0.26, "shortest_distance_across_A": 3.42, "interface_dipole_eV": 0.2, "alignment": "between types I and II, as the two valence edges are nearly level"}, "standard_errors": {}, "definitions": {"valence_offset_eV": "The film's valence edge less the substrate's.", "conduction_offset_eV": "The film's conduction edge less the substrate's.", "work_of_separation_J_per_m2": "The energy to part the interface into two relaxed slabs, with the film still strained.", "shortest_distance_across_A": "The shortest distance between an atom of the substrate and one of the film.", "interface_dipole_eV": "How far joining raises the film's levels against the substrate's, from where a common vacuum level puts them."}, "search": ["the learned potential PET-MAD, with D3's dispersion, relaxed 32 placings, and has a work of separation of 0.30 J/m² for this one", "Cs₂O ends, before relaxing and in one cell of its face, in Cs, O at 1.5 Å", "Ca₂ZnN₂ ends, before relaxing and in one cell of its face, in CaN, Zn at 2.0 Å"], "other_endings": [], "bonding": "shortest distance across 3.42 Å (N–Cs, the film's atom first); contacts within 1.17 times their covalent radii and 0.7 Å of both atoms' shortest: N–Cs 5.4 per nm² at 3.42–3.68 Å, Ca–Cs 14.7 per nm² at 3.60–4.11 Å", "structure": {"cell_A": [[0.0, 7.196, 0.0], [-10.387, -3.598, 0.0], [0.0, 0.0, 56.0]], "symbols": "Cs O Cs Cs O Cs Cs O Cs Cs O Cs Cs O Cs Cs O Cs Cs O Cs Cs O Cs Cs O Cs Cs O Cs Cs O Cs Cs O Cs Cs O Cs Cs O Cs Cs O Cs Ca N Zn N Ca Ca N Zn N Ca Ca N Zn N Ca Ca N Zn N Ca Ca N Zn N Ca Ca N Zn N Ca Ca N Zn N Ca Ca N Zn N Ca Ca N Zn N Ca Ca N Zn N Ca Ca N Zn N Ca Ca N Zn N Ca Ca N Zn N Ca Ca N Zn N Ca Ca N Zn N Ca Ca N Zn N Ca Ca N Zn N Ca Ca N Zn N Ca Ca N Zn N Ca Ca N Zn N Ca Ca N Zn N Ca Ca N Zn N Ca Ca N Zn N Ca Ca N Zn N Ca", "substrate_atoms": 45, "positions_from_the_learned_potential_A": [[-6.23, 3.6, 7.15], [-8.31, 2.41, 8.7], [-6.22, 1.2, 10.17], [-8.31, 2.4, 13.49], [-6.23, 1.2, 15.0], [-8.31, 0.0, 16.52], [-6.29, 1.18, 19.76], [-8.3, 0.06, 21.4], [-8.33, 2.44, 22.72], [-2.07, 3.6, 7.15], [-4.16, 2.41, 8.7], [-2.07, 1.2, 10.17], [-4.15, 2.4, 13.49], [-2.08, 1.2, 15.0], [-4.15, 0.0, 16.52], [-2.11, 1.29, 19.76], [-4.15, 0.01, 21.11], [-4.24, 2.33, 22.75], [-4.15, 0.0, 7.15], [-6.23, -1.18, 8.7], [-4.15, 4.8, 10.17], [-6.23, -1.2, 13.49], [-4.15, 4.8, 15.0], [-6.23, 3.6, 16.52], [-4.09, 4.78, 19.79], [-6.27, 3.63, 21.1], [-6.18, -1.26, 22.74], [-8.3, 0.0, 7.15], [-0.0, 2.41, 8.7], [-8.3, -2.4, 10.17], [-0.0, 2.4, 13.49], [-8.31, -2.4, 15.0], [-10.39, -3.6, 16.52], [-8.31, -2.31, 19.73], [-0.02, 7.19, 20.97], [-10.38, -1.31, 22.78], [-10.38, -3.6, 7.15], [-2.08, 6.01, 8.7], [-10.38, 1.2, 10.17], [-2.08, 6.0, 13.49], [-0.0, 4.8, 15.0], [-2.08, 3.6, 16.52], [-0.03, 4.73, 19.83], [-2.11, 3.64, 21.5], [-2.06, 6.05, 22.75], [-0.06, 5.75, 48.85], [-1.79, 0.35, 48.59], [-1.79, 0.35, 46.77], [-1.78, 0.35, 44.95], [-0.06, 5.75, 44.74], [-1.79, 0.35, 42.56], [-3.52, 2.15, 42.35], [-0.06, 5.75, 40.52], [-0.06, 5.75, 38.69], [-1.79, 0.35, 38.47], [-0.06, 5.75, 36.27], [-1.79, 0.35, 36.05], [-1.79, 0.35, 34.23], [-1.79, 0.35, 32.4], [-0.06, 5.75, 32.18], [-1.78, 0.35, 30.02], [-3.52, 2.15, 29.79], [-0.06, 5.73, 27.96], [-0.07, 5.75, 26.13], [-1.79, 0.36, 25.99], [-0.06, 2.15, 48.85], [-1.79, 3.95, 48.59], [-1.79, 3.95, 46.77], [-1.78, 3.95, 44.95], [-0.06, 2.15, 44.74], [-1.79, 3.95, 42.56], [-3.52, 5.75, 42.35], [-0.06, 2.15, 40.52], [-0.06, 2.15, 38.69], [-1.79, 3.95, 38.47], [-0.06, 2.15, 36.27], [-1.79, 3.95, 36.05], [-1.79, 3.95, 34.23], [-1.79, 3.95, 32.4], [-0.06, 2.15, 32.18], [-1.79, 3.95, 30.02], [-3.52, 5.74, 29.78], [-0.06, 2.16, 27.98], [-0.07, 2.16, 26.14], [-1.8, 3.95, 25.93], [-3.52, 5.75, 48.85], [-5.25, 0.35, 48.59], [-5.25, 0.35, 46.77], [-5.25, 0.35, 44.95], [-3.52, 5.75, 44.74], [-5.25, 0.35, 42.56], [-6.98, 2.15, 42.35], [-3.52, 5.75, 40.52], [-3.52, 5.75, 38.69], [-5.25, 0.35, 38.47], [-3.52, 5.75, 36.27], [-5.25, 0.35, 36.05], [-5.25, 0.35, 34.23], [-5.25, 0.35, 32.4], [-3.52, 5.75, 32.18], [-5.25, 0.35, 30.01], [-6.98, 2.15, 29.78], [-3.52, 5.74, 27.97], [-3.53, 5.75, 26.13], [-5.25, 0.35, 25.98], [-3.52, 2.15, 48.85], [-5.25, 3.95, 48.59], [-5.25, 3.95, 46.77], [-5.25, 3.95, 44.95], [-3.52, 2.15, 44.74], [-5.25, 3.95, 42.56], [-6.98, -1.45, 42.35], [-3.52, 2.15, 40.52], [-3.52, 2.15, 38.69], [-5.25, 3.95, 38.47], [-3.52, 2.15, 36.27], [-5.25, 3.95, 36.05], [-5.25, 3.95, 34.23], [-5.25, 3.95, 32.4], [-3.52, 2.15, 32.18], [-5.25, 3.95, 30.02], [-6.98, -1.45, 29.79], [-3.52, 2.16, 27.97], [-3.53, 2.15, 26.14], [-5.26, 3.95, 25.98], [-6.98, -1.45, 48.85], [-8.71, 0.35, 48.59], [-8.71, 0.35, 46.77], [-8.71, 0.35, 44.95], [-6.98, -1.45, 44.74], [-8.71, 0.35, 42.56], [-0.06, 5.75, 42.35], [-6.98, -1.45, 40.52], [-6.98, -1.45, 38.69], [-8.71, 0.35, 38.47], [-6.98, -1.45, 36.27], [-8.71, 0.35, 36.05], [-8.71, 0.35, 34.23], [-8.71, 0.35, 32.4], [-6.98, -1.45, 32.18], [-8.71, 0.35, 30.02], [-0.06, 5.74, 29.78], [-6.99, -1.45, 27.97], [-6.99, -1.45, 26.14], [-8.72, 0.35, 25.94], [-6.98, 2.15, 48.85], [-8.71, 3.95, 48.59], [-8.71, 3.95, 46.77], [-8.71, 3.95, 44.95], [-6.98, 2.15, 44.74], [-8.71, 3.95, 42.56], [-0.06, 2.15, 42.35], [-6.98, 2.15, 40.52], [-6.98, 2.15, 38.69], [-8.71, 3.95, 38.47], [-6.98, 2.15, 36.27], [-8.71, 3.95, 36.05], [-8.71, 3.95, 34.23], [-8.71, 3.95, 32.4], [-6.98, 2.15, 32.18], [-8.71, 3.95, 30.01], [-0.05, 2.15, 29.79], [-6.98, 2.14, 27.96], [-6.99, 2.15, 26.13], [-8.72, 3.95, 25.99]], "relaxed_positions_A": [[-6.23, 3.6, 7.15], [-8.31, 2.41, 8.7], [-6.22, 1.2, 10.17], [-8.31, 2.4, 13.49], [-6.23, 1.2, 15.0], [-8.31, 0.0, 16.52], [-6.26, 1.18, 19.79], [-8.29, 0.02, 21.38], [-8.32, 2.39, 22.76], [-2.07, 3.6, 7.15], [-4.16, 2.41, 8.7], [-2.07, 1.2, 10.17], [-4.15, 2.4, 13.49], [-2.08, 1.2, 15.0], [-4.15, 0.0, 16.52], [-2.09, 1.24, 19.77], [-4.14, 0.0, 21.21], [-4.2, 2.32, 22.78], [-4.15, 0.0, 7.15], [-6.23, -1.18, 8.7], [-4.15, 4.8, 10.17], [-6.23, -1.2, 13.49], [-4.15, 4.8, 15.0], [-6.23, 3.6, 16.52], [-4.13, 4.77, 19.8], [-6.27, 3.61, 21.22], [-6.21, -1.27, 22.77], [-8.3, 0.0, 7.15], [-0.0, 2.41, 8.7], [-8.3, -2.4, 10.17], [0.0, 2.4, 13.49], [-8.31, -2.4, 15.0], [-10.39, -3.6, 16.52], [-8.31, -2.36, 19.76], [-0.01, 7.19, 21.14], [-10.38, -1.3, 22.78], [-10.38, -3.6, 7.15], [-2.08, 6.01, 8.7], [-10.38, 1.2, 10.17], [-2.08, 6.0, 13.49], [0.0, 4.8, 15.0], [-2.08, 3.6, 16.52], [-0.01, 4.74, 19.83], [-2.1, 3.61, 21.42], [-2.08, 6.0, 22.77], [-0.06, 5.75, 48.91], [-1.79, 0.36, 48.65], [-1.79, 0.36, 46.83], [-1.79, 0.35, 45.01], [-0.06, 5.75, 44.8], [-1.79, 0.36, 42.62], [-3.52, 2.15, 42.4], [-0.06, 5.75, 40.58], [-0.06, 5.75, 38.75], [-1.79, 0.36, 38.53], [-0.06, 5.75, 36.33], [-1.79, 0.36, 36.11], [-1.79, 0.35, 34.29], [-1.79, 0.36, 32.46], [-0.06, 5.75, 32.24], [-1.79, 0.35, 30.06], [-3.52, 2.15, 29.84], [-0.06, 5.75, 28.01], [-0.06, 5.76, 26.18], [-1.79, 0.37, 26.0], [-0.06, 2.15, 48.91], [-1.79, 3.95, 48.65], [-1.79, 3.95, 46.83], [-1.79, 3.95, 45.01], [-0.06, 2.15, 44.8], [-1.79, 3.95, 42.62], [-3.52, 5.75, 42.4], [-0.06, 2.15, 40.58], [-0.06, 2.15, 38.75], [-1.79, 3.95, 38.53], [-0.06, 2.15, 36.33], [-1.79, 3.95, 36.11], [-1.79, 3.95, 34.29], [-1.79, 3.95, 32.46], [-0.06, 2.15, 32.24], [-1.79, 3.95, 30.06], [-3.52, 5.75, 29.84], [-0.06, 2.16, 28.02], [-0.06, 2.16, 26.2], [-1.79, 3.96, 25.96], [-3.52, 5.75, 48.91], [-5.26, 0.36, 48.65], [-5.25, 0.36, 46.83], [-5.25, 0.35, 45.01], [-3.52, 5.75, 44.8], [-5.25, 0.36, 42.62], [-6.98, 2.15, 42.4], [-3.52, 5.75, 40.58], [-3.52, 5.75, 38.75], [-5.25, 0.36, 38.53], [-3.52, 5.75, 36.33], [-5.25, 0.36, 36.11], [-5.25, 0.35, 34.29], [-5.25, 0.36, 32.46], [-3.52, 5.75, 32.24], [-5.25, 0.35, 30.06], [-6.98, 2.15, 29.84], [-3.52, 5.75, 28.01], [-3.52, 5.76, 26.19], [-5.25, 0.36, 25.99], [-3.52, 2.15, 48.91], [-5.26, 3.95, 48.65], [-5.25, 3.95, 46.83], [-5.25, 3.95, 45.01], [-3.52, 2.15, 44.8], [-5.25, 3.95, 42.62], [-6.98, -1.44, 42.4], [-3.52, 2.15, 40.58], [-3.52, 2.15, 38.75], [-5.25, 3.95, 38.53], [-3.52, 2.15, 36.33], [-5.25, 3.95, 36.11], [-5.25, 3.95, 34.29], [-5.25, 3.95, 32.46], [-3.52, 2.15, 32.24], [-5.25, 3.95, 30.06], [-6.98, -1.44, 29.84], [-3.52, 2.16, 28.02], [-3.52, 2.16, 26.19], [-5.26, 3.96, 25.99], [-6.98, -1.44, 48.91], [-8.72, 0.36, 48.65], [-8.72, 0.36, 46.83], [-8.71, 0.35, 45.01], [-6.98, -1.44, 44.8], [-8.72, 0.36, 42.62], [-0.06, 5.75, 42.4], [-6.98, -1.44, 40.58], [-6.98, -1.44, 38.75], [-8.72, 0.36, 38.53], [-6.98, -1.44, 36.33], [-8.72, 0.36, 36.11], [-8.72, 0.35, 34.29], [-8.72, 0.36, 32.46], [-6.98, -1.44, 32.24], [-8.72, 0.36, 30.06], [-0.06, 5.75, 29.83], [-6.99, -1.44, 28.02], [-6.99, -1.44, 26.19], [-8.71, 0.36, 25.97], [-6.98, 2.15, 48.91], [-8.72, 3.95, 48.65], [-8.72, 3.95, 46.83], [-8.71, 3.95, 45.01], [-6.98, 2.15, 44.8], [-8.72, 3.95, 42.62], [-0.06, 2.15, 42.4], [-6.98, 2.15, 40.58], [-6.98, 2.15, 38.75], [-8.72, 3.95, 38.53], [-6.98, 2.15, 36.33], [-8.72, 3.95, 36.11], [-8.72, 3.95, 34.29], [-8.72, 3.95, 32.46], [-6.98, 2.15, 32.24], [-8.72, 3.95, 30.06], [-0.06, 2.15, 29.84], [-6.98, 2.15, 28.02], [-6.99, 2.16, 26.19], [-8.72, 3.96, 26.0]], "largest_force_eV_per_A": 0.034}, "run_times": ["structure search with the learned potential PET-MAD and D3 (165 atoms): 322 s on 16 vCPUs (Intel Xeon).", "r²SCAN+rVV10 potentials and edges of a bulk crystal in our DFT code, 2 runs (3 to 5 atoms): 3 to 7 s each on 16 vCPUs (AMD EPYC, Intel Xeon).", "HSE06 band edges of a bulk crystal in our DFT code, 2 runs (3 to 5 atoms): 6 to 13 s each on 16 vCPUs (AMD EPYC, Intel Xeon).", "r²SCAN+rVV10 relaxation of a slab in our DFT code, 2 runs (120 to 165 atoms): 408 to 932 s each on 16 vCPUs (AMD EPYC, Intel Xeon).", "r²SCAN+rVV10 single point of a slab in our DFT code, 2 runs (120 to 165 atoms): 94 to 326 s each on 16 vCPUs (AMD EPYC, Intel Xeon).", "r²SCAN+rVV10 relaxation of a slab in our DFT code (45 atoms): 102 s on 16 vCPUs (AMD EPYC).", "r²SCAN+rVV10 single point of a slab in our DFT code (45 atoms): 93 s on 16 vCPUs (Intel Xeon)."]}